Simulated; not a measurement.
{"material": "P6₃/mmc Zr(0001) on I4₁/amd NbBO₄(100)", "family": "metals on semiconductors and insulators", "design": {"substrate": "NbBO4", "film": "Zr", "fit": 1}, "method": "One abrupt interface between two stoichiometric slabs in vacuum, at 0 K, with the film strained to the substrate. Indices are on the axes of each space group's standard setting. Each crystal was relaxed beforehand in r²SCAN+rVV10 in VASP. The learned potential PET-MAD ranked its faces and endings, and with D3 chose the arrangement, and but for magnetic metals and some other magnets set the film's thinning and inner displacements and each slab's far face, which DFT holds as they are. r²SCAN+rVV10 in our DFT code (PAW, 480 eV, dipole correction) relaxed up to 6 Å on each side of the interface, and the same atoms of each slab alone, for up to three pairs of endings. The values are those of the pair with the highest work of separation less the cost of its two cuts, which is the potential's less what the bare slabs gain in DFT. Band edges are those of the unstrained bulk crystals in HSE06, plus any spin–orbit shift from r²SCAN in VASP, lined up by the atoms' potentials in each slab's middle, and followed to the interface along any field there.", "check_against_measurements": {"summary": "The barriers were compared with published measurements on 249 pairs, whatever face was measured and with a pair's two barriers related by its measured gap, and were 0.45 eV off for electrons and 0.53 for holes (root mean square), with the largest misses on wide gaps. Their differences between two substrates under one metal beat predicting none, though for electrons only narrowly without the gaps of over 5 eV, but those between two metals on one substrate didn't: they were 0.44 eV off against 0.38, though 70% of those measured at 0.2 eV or more had the right sign. The works were compared with those of 62 pairs, mostly from liquid drops on ceramics or glass and then raised by 28% (the median by which the solid metals' calculated surface energies exceed their liquids' measured surface tensions), and were 0.76 J/m² too high on average, most of all on nitrides, SiC and diamond, and their differences were worse than predicting none (1.04 against 0.54 J/m²). The dipole is unchecked. Where two metals' barriers were calculated to differ by 0.65 eV or more, the measured difference was typically a third of that, so a ranking of metals is the calculation's, and may not hold in real contacts. The 25 electron barriers that were calculated at 0.6 eV or less, with 1.5 eV or more for holes, were 0.5 eV too low on average. About a fifth of the library was added after this comparison: most of its magnets, ordered alloys and semimetals, every crystal of over 24 atoms, and those with Pr, Nd or a noble gas. Eleven electron barriers with those metals, seven of them Cr's, were then 0.77 eV off, or 0.43 without Cr on BN, which was 2.2 eV too low. Three more were stopped unfinished.", "properties": {"electron barrier": {"bar": "missed, with an error in a change of substrate of 0.63 eV, against a bar of 0.40 and 1.31 for predicting no change", "least_change_taken_as_resolved": "0.65 eV"}, "hole barrier": {"bar": "missed, with an error in a change of substrate of 0.80 eV, against a bar of 0.40 and 1.71 for predicting no change", "least_change_taken_as_resolved": "0.8 eV"}}, "failed": {"a barrier's change between two metals on one substrate": "an error of 0.44 eV, against a bar of 0.40 and 0.38 for predicting no change", "work of separation": "an error in a change of 1.04 J/m², against a bar of 0.45 and 0.54 for predicting no change"}}, "known_limit": "Against measurements of liquid metals on crystals with a gap, this method's works of separation did worse than predicting no change. They are those of ideal, clean faces, and can be many times the measured ones, above all on diamond, SiC and nitrides.", "warnings": ["Nothing tests how far the two crystals would react in time, or whether this interface could be grown. Other faces, endings or oxygen contents can give very different values."], "substrate": {"formula": "NbBO4", "space_group": "I4_1/amd", "lattice_lengths_A": [6.216, 6.216, 5.482], "face": "(100)", "cells_in_the_ending": 1, "outer_planes_before_relaxing": "O₂, Nb₂B₂O₄ at 1.1 Å, O₂ at 2.2 Å", "on_the_relaxed_bare_face": "each element's outermost atom lies at a depth of 0.0 Å for O, 1.0 Å for B and 1.1 Å for Nb", "hse06_gap_eV": 4.3, "r2scan_rvv10_gap_without_spin_orbit_coupling_eV": 3.18, "spin_orbit_coupling_included": true, "bare_ionisation_energy_eV": 8.84, "bare_electron_affinity_eV": 4.53}, "film": {"formula": "Zr", "space_group": "P6_3/mmc", "lattice_lengths_A": [3.236, 3.236, 5.14], "face": "(0001)", "cells_in_the_ending": 1, "outer_planes_before_relaxing": "Zr, Zr at 2.6 Å", "note": "The lattice lengths are the unstrained crystal's, and the bare levels the strained film's.", "bare_work_function_eV": 4.44}, "fit": "4 cells of Zr(0001) on 1 of NbBO₄(100), with [1-100] along [001], in 34.1 Å² and 92 atoms; the film is strained by −2.2% and −4.0% in the plane and +2.1% along its normal", "values": {"electron_barrier_eV": 0.44, "hole_barrier_eV": 3.87, "work_of_separation_J_per_m2": 3.61, "shortest_distance_across_A": 2.22, "interface_dipole_eV": -0.53}, "standard_errors": {}, "definitions": {"electron_barrier_eV": "The substrate's conduction edge less the Fermi level.", "hole_barrier_eV": "The Fermi level less the substrate's valence edge.", "work_of_separation_J_per_m2": "The energy to part the interface into two relaxed slabs, with the film still strained.", "shortest_distance_across_A": "The shortest distance between an atom of the substrate and one of the film.", "interface_dipole_eV": "How far joining raises the film's levels against the substrate's, from where a common vacuum level puts them."}, "search": ["the learned potential PET-MAD, with D3's dispersion, relaxed 32 placings, and has a work of separation of 3.58 J/m² for this one", "NbBO₄ ends, before relaxing and in one cell of its face, in O₂, Nb₂B₂O₄ at 1.1 Å, O₂ at 2.2 Å", "Zr ends, before relaxing and in one cell of its face, in Zr, Zr at 2.6 Å"], "other_endings": [], "bonding": "shortest distance across 2.22 Å (Zr–O, the film's atom first); contacts within 1.17 times their covalent radii and 0.7 Å of both atoms' shortest: Zr–O 29.3 per nm² at 2.22–2.48 Å, Zr–B 8.8 per nm² at 2.61–2.93 Å, Zr–Nb 2.9 per nm² at 2.92 Å", "structure": {"cell_A": [[5.482, 0.0, 0.0], [0.0, 6.216, 0.0], [0.0, 0.0, 43.2]], "symbols": "O O Nb Nb B B O O O O O O O O Nb Nb B B O O O O O O O O Nb Nb B B O O O O O O O O Nb Nb B B O O O O O O O O Nb Nb B B O O O O O O O O Nb Nb B B O O O O O O Zr Zr Zr Zr Zr Zr Zr Zr Zr Zr Zr Zr Zr Zr Zr Zr Zr Zr Zr Zr", "substrate_atoms": 72, "positions_from_the_learned_potential_A": [[4.4, 3.11, 6.79], [5.2, 0.0, 6.79], [1.28, 6.21, 7.91], [2.83, 3.11, 7.91], [5.46, 3.1, 7.76], [4.13, 6.21, 7.76], [0.99, 2.02, 7.74], [3.12, 1.08, 7.74], [0.99, 4.19, 7.74], [3.12, 5.13, 7.74], [5.02, 6.21, 9.02], [4.58, 3.11, 9.02], [1.77, 6.21, 9.87], [2.35, 3.11, 9.87], [4.12, 3.11, 10.99], [5.47, 0.0, 10.99], [2.74, 6.22, 10.99], [1.38, 3.11, 10.99], [3.69, 5.1, 11.0], [0.42, 4.22, 11.0], [3.69, 1.11, 11.0], [0.42, 2.0, 11.0], [2.33, 3.11, 12.1], [1.78, 0.0, 12.1], [4.52, 3.11, 12.99], [5.07, 0.0, 12.99], [1.37, 0.0, 14.1], [2.74, 3.11, 14.1], [0.0, 3.11, 14.1], [4.11, 0.0, 14.1], [0.96, 2.0, 14.1], [3.15, 1.11, 14.1], [0.96, 4.22, 14.1], [3.15, 5.11, 14.1], [5.07, 0.0, 15.21], [4.52, 3.11, 15.21], [1.78, 0.0, 16.1], [2.33, 3.11, 16.1], [4.11, 3.11, 17.21], [0.0, 0.0, 17.21], [2.74, 0.0, 17.21], [1.37, 3.11, 17.21], [3.7, 5.11, 17.21], [0.41, 4.22, 17.21], [3.7, 1.11, 17.21], [0.41, 2.0, 17.21], [2.33, 3.11, 18.32], [1.78, 0.0, 18.32], [4.52, 3.11, 19.2], [5.07, 0.0, 19.2], [1.36, 6.22, 20.3], [2.75, 3.11, 20.26], [0.01, 3.11, 20.29], [4.12, 6.22, 20.33], [0.97, 2.0, 20.3], [3.15, 1.11, 20.34], [0.97, 4.22, 20.29], [3.15, 5.11, 20.34], [5.06, 6.21, 21.46], [4.58, 3.11, 21.41], [1.77, 6.21, 22.41], [2.31, 3.11, 22.29], [4.08, 3.11, 23.35], [0.0, 0.0, 23.52], [2.71, 0.0, 23.45], [1.37, 3.11, 23.31], [3.64, 5.1, 23.57], [0.46, 4.2, 23.52], [3.64, 1.12, 23.56], [0.46, 2.02, 23.51], [2.33, 3.11, 24.63], [1.89, 0.0, 24.76], [3.28, 1.55, 36.41], [4.25, 6.21, 33.94], [3.3, 1.55, 31.3], [4.13, 0.0, 28.66], [3.33, 1.54, 25.84], [3.28, 4.65, 36.41], [4.25, 3.1, 33.94], [3.3, 4.66, 31.3], [4.36, 3.11, 28.51], [3.33, 4.68, 25.85], [0.54, 3.1, 36.41], [1.51, 1.55, 33.94], [0.56, 3.11, 31.3], [1.57, 1.65, 28.66], [0.45, 3.12, 25.78], [0.54, 6.21, 36.41], [1.51, 4.66, 33.94], [0.56, 6.21, 31.3], [1.57, 4.58, 28.66], [0.53, 0.01, 26.49]], "relaxed_positions_A": [[4.4, 3.11, 6.79], [5.2, 0.0, 6.79], [1.28, 6.21, 7.91], [2.83, 3.11, 7.91], [5.46, 3.1, 7.76], [4.13, 6.21, 7.76], [0.99, 2.02, 7.74], [3.12, 1.08, 7.74], [0.99, 4.19, 7.74], [3.12, 5.13, 7.74], [5.02, 6.21, 9.02], [4.58, 3.11, 9.02], [1.77, 6.21, 9.87], [2.35, 3.11, 9.87], [4.12, 3.11, 10.99], [5.47, 0.0, 10.99], [2.74, 6.22, 10.99], [1.38, 3.11, 10.99], [3.69, 5.1, 11.0], [0.42, 4.22, 11.0], [3.69, 1.11, 11.0], [0.42, 2.0, 11.0], [2.33, 3.11, 12.1], [1.78, 0.0, 12.1], [4.52, 3.11, 12.99], [5.07, 0.0, 12.99], [1.37, 0.0, 14.1], [2.74, 3.11, 14.1], [0.0, 3.11, 14.1], [4.11, 0.0, 14.1], [0.96, 2.0, 14.1], [3.15, 1.11, 14.1], [0.96, 4.22, 14.1], [3.15, 5.11, 14.1], [5.07, 0.0, 15.21], [4.52, 3.11, 15.21], [1.78, 0.0, 16.1], [2.33, 3.11, 16.1], [4.11, 3.11, 17.21], [0.0, 0.0, 17.21], [2.74, 0.0, 17.21], [1.37, 3.11, 17.21], [3.7, 5.11, 17.21], [0.41, 4.22, 17.21], [3.7, 1.11, 17.21], [0.41, 2.0, 17.21], [2.33, 3.11, 18.32], [1.78, 0.0, 18.32], [4.52, 3.11, 19.2], [5.07, 0.0, 19.2], [1.36, 6.22, 20.35], [2.75, 3.11, 20.28], [0.02, 3.11, 20.29], [4.13, 6.22, 20.35], [0.97, 2.0, 20.29], [3.15, 1.11, 20.35], [0.97, 4.22, 20.29], [3.15, 5.11, 20.35], [5.07, 6.22, 21.45], [4.58, 3.11, 21.4], [1.78, 6.22, 22.43], [2.31, 3.11, 22.3], [4.1, 3.11, 23.34], [0.01, 0.0, 23.61], [2.72, 0.0, 23.48], [1.39, 3.11, 23.36], [3.67, 5.1, 23.59], [0.46, 4.2, 23.55], [3.67, 1.11, 23.59], [0.46, 2.02, 23.55], [2.33, 3.11, 24.61], [1.91, 0.0, 24.77], [3.14, 1.55, 36.47], [4.11, 6.21, 34.01], [3.16, 1.56, 31.36], [4.0, 0.0, 28.7], [3.32, 1.54, 25.89], [3.14, 4.66, 36.47], [4.11, 3.11, 34.01], [3.16, 4.66, 31.36], [4.28, 3.11, 28.49], [3.32, 4.67, 25.89], [0.4, 3.1, 36.47], [1.37, 1.55, 34.01], [0.42, 3.11, 31.36], [1.48, 1.68, 28.66], [0.41, 3.11, 25.78], [0.4, 6.21, 36.47], [1.37, 4.66, 34.01], [0.42, 6.22, 31.36], [1.48, 4.54, 28.66], [0.49, 0.0, 26.49]], "largest_force_eV_per_A": 0.026}, "run_times": ["structure search with the learned potential PET-MAD and D3 (92 atoms): 285 s on 16 vCPUs (AMD EPYC).", "r²SCAN+rVV10 potentials and edges of a bulk crystal in our DFT code (12 atoms): 6 s on 16 vCPUs (AMD EPYC).", "HSE06 band edges of a bulk crystal in our DFT code (12 atoms): 11 s on 16 vCPUs (AMD EPYC).", "r²SCAN+rVV10 relaxation of a slab in our DFT code, 3 runs (20 to 92 atoms): 58 to 448 s each on 16 vCPUs (AMD EPYC).", "r²SCAN+rVV10 single point of a slab in our DFT code, 3 runs (20 to 92 atoms): 29 to 126 s each on 16 vCPUs (AMD EPYC, Intel Xeon)."]}